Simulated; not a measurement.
{"formula": "FrRaNbSe4", "space_group": "P2_1/m", "property": "Bader charges", "method": {"name": "r²SCAN+rVV10, with Bader's analysis of the density", "program": "our DFT code", "known_error": "In our tests on over 100 crystals, our DFT code's and VASP's mean charges of an element differed by 0.01 e in the median, and by about 0.3 e at most, in perchlorates, where our DFT code's match a calculation with all the electrons."}, "notes": ["Sites are numbered by element in the order of the structure's list, and are given only where an element's atoms differ by 0.05 e or more.", "A Bader charge is not an oxidation state: in a salt it's usually smaller, and in an alloy it also counts how the atoms share the space.", "Our own script averages the atoms' charges, and gives any maximum of the density on a bond between two like atoms of a non-metal or metalloid to those atoms.", "The values leave out spin–orbit coupling.", "The remaining notes are on the crystal's structure and ground state.", "Nearly all the compounds of Fr and Ra from which the hull is built are copies of like elements' compounds, so a missing competing phase is likelier than usual.", "The gap in r²SCAN+rVV10 is typically 20 to 30% too narrow, by our tests."], "values": {"mean_charges_e": {"Fr": 0.83, "Ra": 1.51, "Nb": 1.67, "Se": -1.0}, "charges_of_unlike_sites_e": {"Se1": -1.08, "Se2": -0.98, "Se3": -0.97}, "mean_basin_volumes_Å3": {"Fr": 44.0, "Ra": 32.0, "Nb": 15.6, "Se": 40.4}}, "structure": {"cell": {"a": 7.044, "b": 7.361, "c": 10.437, "beta": 110.61}, "sites": [["Fr", "2e", 0.1563, 0.25, 0.4079], ["Ra", "2e", 0.2849, 0.25, 0.9735], ["Nb", "2e", 0.6657, 0.25, 0.7902], ["Se", "2e", 0.8432, 0.25, 0.036], ["Se", "2e", 0.896, 0.25, 0.6688], ["Se", "4f", 0.4485, 0.5097, 0.7367]], "relaxed_in": "r²SCAN+rVV10", "starting_structure": "a guess, made by putting other elements into another crystal's structure, with its cell estimated from like compounds, by learned potentials and a fit to DFT's volumes"}, "ground_state": {"method": "r²SCAN+rVV10", "program": "our DFT code", "energy_above_hull_meV_per_atom": 0, "magnetic_order": "none"}, "run_times": {"this_property": ["Our DFT code, r²SCAN+rVV10 single point with Bader charges (14 atoms, 72 k-points): 36 s on 16 vCPUs (Intel Xeon)."]}}